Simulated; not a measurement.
{"formula": "Ge2S3", "space_group": "Pnma", "property": "Seebeck coefficient against doping and temperature", "of": {"carriers": "electrons"}, "method": {"name": "Boltzmann equation at a constant relaxation time, on r²SCAN's bands with spin–orbit coupling and without rVV10", "program": "The DFT code and BoltzTraP2 26.3.1", "known_error": "In our tests on 18 doped crystals with gaps under 1 eV in r²SCAN, it missed 76 measured coefficients by 24 μV/K in the median, and nine in ten by under 100. Our checks add no k-points between the lines that a note describes, so a value can occasionally be off by several times what they show, above all where many bands cross near an edge, as in a supercell."}, "notes": ["Each mass is that of one parabolic band with as many electrons and the same conductivity or Seebeck coefficient. Those are of the electrons alone, and count the undoped crystal's own among them.", "The values without an axis are for grains of all orientations side by side.", "While one sign of carrier conducts, the coefficient depends on how the relaxation time changes with energy, and not on its length. The second set of values has scattering in proportion to the density of states, which in doped crystals missed measurements by more, nearly always falling short, and sometimes had the wrong sign.", "The highest power factor is sought among the dopings of 10¹⁷ to 10²¹ per cm³ that give the coefficient the carriers' own sign, and leave the Fermi level within 0.5 eV of the gap.", "Doping only moves the Fermi level in the static crystal's bands, which is crude at 10²¹ per cm³. Phonon drag and polarons are left out, and whether the crystal can be so doped or so heated isn't calculated."], "caution": "Some of these results are doubtful; see the notes after them.", "values": {"net_doping_per_cm3": [1e+18, 1e+19, 1e+20, 1e+21], "seebeck_coefficient_microvolt_per_K": {"300 K": [-606, -408, -213, -54], "600 K": [-378, -471, -280, -96], "900 K": [-111, -271, -311, -124]}, "seebeck_coefficient_with_scattering_by_density_of_states_microvolt_per_K": {"300 K": [-571, -374, -187, -40], "600 K": [-157, -434, -253, -72], "900 K": [45, -129, -278, -98]}, "seebeck_coefficient_by_axis_microvolt_per_K": {"a": {"300 K": [-600, -402, -207, -47], "600 K": [-48, -447, -272, -89], "900 K": [164, -21, -289, -114]}, "b": {"300 K": [-614, -415, -217, -57], "600 K": [-517, -479, -285, -101], "900 K": [-263, -368, -321, -133]}, "c": {"300 K": [-593, -396, -206, -54], "600 K": [-417, -466, -276, -86], "900 K": [-174, -306, -301, -106]}}, "conductivity_over_relaxation_time_1e18_per_ohm_m_s": {"300 K": [0.042, 0.42, 4.2, 39], "600 K": [0.072, 0.41, 4.0, 36], "900 K": [0.58, 0.7, 3.7, 33]}, "conductivity_over_relaxation_time_by_axis_1e18_per_ohm_m_s": {"a": {"300 K": [0.023, 0.23, 2.2, 18], "600 K": [0.053, 0.21, 2.0, 17], "900 K": [0.54, 0.5, 1.8, 15]}, "b": {"300 K": [0.07, 0.7, 7.1, 68], "600 K": [0.11, 0.7, 6.9, 65], "900 K": [0.82, 1.1, 6.6, 61]}, "c": {"300 K": [0.035, 0.34, 3.3, 30], "600 K": [0.053, 0.31, 3.0, 27], "900 K": [0.39, 0.5, 2.7, 23]}}, "undoped_seebeck_coefficient_microvolt_per_K": {"300 K": -81, "600 K": -96, "900 K": -89}, "undoped_seebeck_coefficient_with_scattering_by_density_of_states_microvolt_per_K": {"300 K": 445, "600 K": 148, "900 K": 65}, "undoped_seebeck_coefficient_by_axis_microvolt_per_K": {"a": {"300 K": 523, "600 K": 265, "900 K": 182}, "b": {"300 K": -602, "600 K": -345, "900 K": -245}, "c": {"300 K": -189, "600 K": -166, "900 K": -154}}, "undoped_conductivity_over_relaxation_time_1e18_per_ohm_m_s": {"300 K": 0.00011, "600 K": 0.058, "900 K": 0.58}, "undoped_conductivity_over_relaxation_time_by_axis_1e18_per_ohm_m_s": {"a": {"300 K": 0.00012, "600 K": 0.059, "900 K": 0.55}, "b": {"300 K": 0.00012, "600 K": 0.074, "900 K": 0.79}, "c": {"300 K": 7.9e-05, "600 K": 0.041, "900 K": 0.38}}, "undoped_carriers_of_each_sign_per_cm3": {"300 K": 1300000000000000.0, "600 K": 7.9e+17, "900 K": 8.8e+18}, "fermi_level_above_the_conduction_band_bottom_eV": {"300 K": [-0.12, -0.06, 0.01, 0.16], "600 K": [-0.27, -0.17, -0.04, 0.14], "900 K": [-0.3, -0.26, -0.11, 0.12]}, "conductivity_mass_in_electron_masses": {"300 K": [0.66, 0.66, 0.67, 0.73], "600 K": [0.7, 0.7, 0.71, 0.78], "900 K": [0.76, 0.76, 0.77, 0.86]}, "seebeck_mass_in_electron_masses": {"300 K": [2.4, 2.4, 2.3, 1.8], "600 K": [2.1, 2.1, 2.0, 1.7], "900 K": [1.8, 1.8, 1.8, 1.6]}, "highest_power_factor_over_relaxation_time_1e10_W_per_m_K2_s": {"300 K": 21, "600 K": 42, "900 K": 57}, "doping_at_that_power_factor_per_cm3": {"300 K": 2e+20, "600 K": 4e+20, "900 K": 5e+20}, "seebeck_coefficient_at_that_power_factor_microvolt_per_K": {"300 K": -160, "600 K": -166, "900 K": -177}, "gap_of_these_bands_eV": 0.55}, "structure": {"cell": {"a": 8.741, "b": 3.472, "c": 13.639}, "sites": [["Ge", "4c", 0.0546, 0.25, 0.1631], ["Ge", "4c", 0.1523, 0.25, 0.5518], ["S", "4c", 0.025, 0.25, 0.3962], ["S", "4c", 0.1759, 0.25, -0.0011], ["S", "4c", 0.2664, 0.25, 0.709]], "relaxed_in": "r²SCAN+rVV10", "starting_structure": "a guess, made by putting other elements into another crystal's structure, and relaxing or resizing it with learned potentials"}, "ground_state": {"method": "r²SCAN+rVV10", "program": "dft", "energy_above_hull_meV_per_atom": 83, "magnetic_order": "none"}, "notes_on_the_results": {"notes": ["The undoped crystal's own electrons and holes change the coefficient by 10 μV/K or more up to 10¹⁸ per cm³ at 600 K and up to 10¹⁹ at 900 K, and the second set's often at heavier doping and lower temperature too. Those values hang on the gap, and on giving electrons and holes the same relaxation time. r²SCAN usually makes a gap too narrow. HSE06 gives these bands a gap of 0.99 eV.", "The bands have a gap of 0.55 eV, against a gap of 0.55 eV without spin–orbit coupling.", "The sums count the calculated bands' states within 1.2 eV of the band edges, with BoltzTraP2's limit on the Fermi function's argument (fd._FD_XMAX) set to 60. For the second set, our script finds the mean squared velocity at each energy in bins of 0.005 meV, on up to eight randomly shifted k-meshes.", "BoltzTraP2 interpolated the bands from 935 k-points that symmetry leaves distinct, and misses further points near the edges by about 1 meV. The crystal's lattice planes lie up to 13.6 Å apart, so each k-point near a band edge was put on a line of 16 across the zone, at right angles to those planes. As a check, the sums were repeated with lines of half as many, and with a Fourier series that is smoother from one line to the next, each time with other random shifts. That changes the given tables of Seebeck coefficients and conductivities by 3% or less, with a coefficient's size taken as at least 86 μV/K and at most 500.", "The undoped values hang on the gap, and the coefficient above all on the assumption that electrons and holes have the same relaxation time. At 300, 600 and 900 K the two sets disagree even in its sign, so the bands alone don't settle it. At 300 K they hold only for a perfect crystal, since a real one's defects can outnumber so few carriers.", "The remaining notes are on the crystal's structure and ground state.", "At its size, the gap in r²SCAN+rVV10 is typically 20 to 40% too narrow, by our tests, and can be under half the real one."]}, "run_times": {"this_property": ["r²SCAN single point, 2 runs (20 atoms): 10 s (20 k-points) and 21 s (96 k-points) on 4 vCPUs.", "r²SCAN single point with band energies, 2 runs (20 atoms, 60 k-points): 8 s (bands at 26 k-points) and 14 s (bands at 85 k-points) on 16 vCPUs (AMD EPYC).", "r²SCAN single point with band energies (20 atoms, 60 k-points, bands at 7 k-points): 15 s on 4 vCPUs (AMD EPYC).", "r²SCAN+SOC single point with band energies, 4 runs (20 atoms, 60 k-points): from 20 s (bands at 4 k-points) to 1.7 min (bands at 169 k-points) on 16 vCPUs (AMD EPYC), summing to 3.7 min.", "r²SCAN+SOC single point with band energies, 4 runs (20 atoms, 60 k-points): from 1.8 min to 6.6 min (both of those: bands at 164 k-points) on 16 vCPUs (Intel Xeon), summing to 16 min.", "BoltzTraP2, band interpolation and Boltzmann transport, 3 runs (20 atoms, 11 bands): from 20 s (500 irreducible k-points) to 28 s (935 irreducible k-points) on 4 vCPUs, summing to 68 s.", "Together these used 5.6 vCPU-hours."]}}